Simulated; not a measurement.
{"title": "Diffusion of W through NbC, as an interstitial", "series": ["Guests in NbC, between the sites", "W in conducting carbides, between the sites"], "method": "Plane-wave PAW DFT in our DFT code, in a neutral periodic cell of the ideal crystal, of fixed size, at 0 K, with no zero-point energy or spin–orbit coupling. The learned potential PET-OMat-S 1.0 proposed starting structures, and gives none of the values. r²SCAN relaxed them with quicker settings: a 2×2×2 k-mesh, a smearing of 0.2 eV, coarser grids, larger cores for a host's late metals, and plane waves that fade out around 390 eV. r²SCAN's energies are single points at those structures, on a 5×5×5 mesh (interpolated from a coarser one) with that cutoff at 390 eV and a search for lower electronic and magnetic states, and are extrapolated from a smearing of 0.1 eV to none. PBEsol, RPBE and optB86b-vdW gave single points on the coarse mesh, with spin only where r²SCAN has moments and with those structures stretched to each one's own lattice, and take r²SCAN's correction for the mesh. HSE06 did likewise at r²SCAN's lattice, for r²SCAN's lowest form and highest saddle alone, though a hybrid on so coarse a mesh is unreliable in a conductor.", "search": "The potential found 8 forms and tried 46 paths between them. r²SCAN then made 13 relaxations, screened the saddles that could matter by single points, and made 2 climbing-image elastic bands, from bent starts. No saddle's vibrations were calculated. The search lets the guest push out a host atom that stays near, but adds no other defect to the ideal crystal. This is diffusion through the perfect lattice, while in a real film grain boundaries are often much faster.", "definitions": "The migration barrier is the highest saddle of the lowest path found on which the guest can travel without end, over the defect's lowest form. The highest saddle over the guest's own element is the solution energy plus the barrier. The guest comes from body-centred cubic W. The host's formation energy takes its carbon from diamond. A relaxation volume is by how much the defect would swell a free crystal, and directions are on the conventional cell's three axes.", "known_errors": "Interstitials' barriers in compounds haven't been checked against measurements. In tests, a final mesh 1.6 times as dense moved 9 barriers by 0.01 eV on average (0.4% of their size, and 0.03 eV at most), and 21 vacancies' formation energies by 0.03 eV on average (1.4% of their size, and 0.13 eV at most). Cells of twice the size moved 14 barriers by 0.09 eV on average (3.0% of their size, and 0.39 eV at most), and 12 vacancies' formation energies by 0.07 eV on average (2.3% of their size, and 0.29 eV at most). VASP in our DFT code's place moved 7 barriers by 0.01 eV on average (0.3% of their size, and 0.02 eV at most), and 4 vacancies' formation energies by 0.01 eV on average (0.3% of their size, and 0.02 eV at most). The search can miss a lower path or form. Of 53 routes that a test searched again, twice as hard and with other potentials, 4 ended with a saddle or a resting form over 0.1 eV lower, and 2 with one that much higher, by up to 23% of the barrier. ", "host": {"name": "NbC", "structure": "rock salt", "space_group": "Fm-3m (225)", "r²SCAN lattice constants, Å": [4.482, 4.482, 4.482], "r²SCAN bulk modulus, GPa": 311, "supercell": "128 sites, at least 12.68 Å from their images", "formation energy, eV per atom": {"r²SCAN": -0.69, "PBEsol": -0.63, "RPBE": -0.61, "optB86b-vdW": -0.65}, "r²SCAN mean Bader charges, e": {"Nb": 1.85, "C": -1.85}, "r²SCAN chemical potentials, in eV from the pure elements'": {"Nb-rich (where C vacancies cost nothing)": {"Nb": -1.32, "C": -0.06}, "C-rich": {"Nb": -1.38, "C": 0.0}}}, "values": {"migration barrier, eV": {"r²SCAN": 0.39, "PBEsol": 0.31, "RPBE": 0.38, "optB86b-vdW": 0.35, "HSE06": 0.36}, "solution energy, eV": {"r²SCAN": 10.14, "PBEsol": 10.41, "RPBE": 9.87, "optB86b-vdW": 10.18}, "highest saddle over the guest's own element, eV": {"r²SCAN": 10.54, "PBEsol": 10.72, "RPBE": 10.26, "optB86b-vdW": 10.52}, "directions": "That barrier is for travel in all three dimensions.", "agreement": "r²SCAN, PBEsol, RPBE and optB86b-vdW put the migration barrier from 0.31 to 0.39 eV, a spread of 21% of r²SCAN's value."}, "rates": {"about": "Each is log₁₀ of a rate in s⁻¹, as ν exp(−E/kT) with that functional's energy. ν is 3.8 THz, the frequency in a sine-shaped well of the limiting hop's r²SCAN height, length and mass. That leaves out the entropy and the number of equivalent hops, which can add two or more decades, and an error of 0.1 eV is 0.75 decades at 400 °C.", "one interstitial's passages over the highest saddle": {"100 °C": {"r²SCAN": 7.2, "PBEsol": 8.4, "RPBE": 7.4, "optB86b-vdW": 7.9}, "400 °C": {"r²SCAN": 9.6, "PBEsol": 10.2, "RPBE": 9.7, "optB86b-vdW": 10.0}, "800 °C": {"r²SCAN": 10.7, "PBEsol": 11.1, "RPBE": 10.8, "optB86b-vdW": 10.9}}}, "the lowest form, in r²SCAN": {"form": "The guest lies off the sites, 1.31 Å from the nearest. Empty or shared site: Nb (1.3 Å from the guest). An atom of Nb (2.3 Å from the guest) lies off the sites, 2.03 Å from an atom of C.", "guest's nearest atoms' distances, Å": {"C": [1.98, 1.98, 1.98, 2.49], "Nb": [2.28, 2.56]}, "guest's Bader charge, e": 0.92, "guest's Bader volume, Å³": 12.1, "guest's moment, μB": 0.0, "relaxation volume, Å³": 27.1, "atoms around the guest (x y z from it, Å)": "C 1.70 -0.73 0.70; C -0.73 1.70 0.70; C -0.73 -0.73 -1.70; Nb -1.32 -1.32 1.30; C 1.43 1.43 -1.45; Nb 1.71 1.71 0.86; Nb 1.70 -0.89 -1.71; Nb -0.89 1.70 -1.71; C -0.79 -0.79 3.19; C -3.20 -0.79 0.77; C -0.79 -3.20 0.77; Nb -0.76 1.47 2.99; Nb 1.47 -0.76 2.99; Nb 1.47 -3.01 0.74; Nb -3.01 1.47 0.74; Nb -3.01 -0.75 -1.50; Nb -0.75 -3.01 -1.50"}, "the highest saddle, in r²SCAN": {"on a hop in which": "the guest moves 0.74 Å and an atom of Nb moves 0.64 Å", "guest's nearest atoms' distances, Å": {"C": [1.95, 1.95, 2.12], "Nb": [2.2, 2.49]}, "guest's Bader charge, e": 0.92, "guest's Bader volume, Å³": 12.1, "guest's moment, μB": 0.0, "relaxation volume, Å³": 26.0, "atoms around the guest (x y z from it, Å)": "C -0.29 0.83 1.74; C -0.30 -1.74 -0.83; C 1.79 0.80 -0.81; Nb -0.43 1.52 -1.53; Nb -0.39 -1.74 1.73; C -2.40 0.82 -0.82; Nb 2.03 0.86 1.59; Nb 2.04 -1.58 -0.87; C 1.88 -1.44 1.43; Nb -2.53 -1.48 -0.80; Nb -2.53 0.80 1.47; C -2.56 -1.48 1.48; Nb -0.29 3.07 1.46; Nb -0.28 -1.47 -3.08; C -0.29 3.35 -0.75; C -0.30 0.74 -3.35"}, "path": {"about": "Energies here are r²SCAN's with the quicker settings, over form A, which is the lowest with the final ones. These hops can be repeated without end, and each round advances the guest by 1.58 Å along [1 -1 0] on average.", "forms": {"A": {"energy, eV": 0.0, "form": "The guest lies off the sites, 1.31 Å from the nearest. Empty or shared site: Nb (1.3 Å from the guest). An atom of Nb (2.3 Å from the guest) lies off the sites, 2.03 Å from an atom of C."}, "B": {"energy, eV": 0.27, "form": "The guest lies off the sites, 1.06 Å from the nearest. Empty or shared site: Nb (1.1 Å from the guest). An atom of Nb (2.2 Å from the guest) lies off the sites, 1.98 Å from an atom of C."}}, "hops": [{"from": "A", "to": "B", "in which": "the guest moves 0.74 Å and an atom of Nb moves 0.64 Å", "top, eV": 0.41}, {"from": "B", "to": "A", "in which": "the guest moves 0.74 Å and an atom of Nb moves 0.64 Å", "top, eV": 0.41}, {"from": "A", "to": "A", "in which": "the guest moves 1.04 Å", "top, eV": 0.16}]}, "notes_on_the_results": {"doubts": ["In PBEsol and RPBE, unlike r²SCAN, this ideal crystal would gain by forming vacancies or its elements at any chemical potentials, so they have no values at the limits. In PBEsol that may come only from a slight distortion of the perfect supercell."]}, "run_times": ["r²SCAN relaxation of the perfect supercell, in our DFT code (128 atoms): 99 s on 16 vCPUs (AMD EPYC).", "r²SCAN single points at the full cutoff, on the fine mesh with a search for lower electronic states, and on the coarse mesh, in our DFT code, 4 runs (128 to 129 atoms): 426 to 1,959 s each on 16 vCPUs (AMD EPYC, Intel Xeon).", "single points in PBEsol, RPBE, optB86b-vdW, in our DFT code, 2 runs (128 to 129 atoms): 96 to 894 s each on 8 vCPUs (AMD EPYC, Intel Xeon).", "relaxations of a reference crystal or molecule in each functional, in our DFT code, 8 runs (1 to 8 atoms): 4 to 11 s each on 8 vCPUs (AMD EPYC).", "a search for forms and paths with the learned potential PET-OMat-S 1.0, which only proposes structures (129 atoms): 1,294 s on 8 vCPUs (AMD EPYC).", "a stretch of the search for the lowest path, which is many r²SCAN relaxations and elastic bands, in our DFT code (129 atoms): 2,170 s on 16 vCPUs (AMD EPYC).", "single points in HSE06, in our DFT code (129 atoms): 1,286 s on 32 vCPUs (Intel Xeon)."]}